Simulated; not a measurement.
{"formula": "Sr4Pt9Al13", "space_group": "P-6m2", "property": "electric field gradients and quadrupole couplings", "method": {"name": "r²SCAN", "program": "dft", "known_error": "In our tests on 74 crystals, 83 quadrupole couplings of various elements lay typically 10% from the measured ones, and within 25% four times in five, though small ones can be far off."}, "notes": ["Spin–orbit coupling is left out, which can move the gradients at and beside Pt. In our tests it moved some heavy elements' by next to nothing, and Bi's in Bi₂Se₃ by over half."], "caution": "Some of these results are doubtful; see the notes after them.", "structure": {"cell": {"a": 11.551, "c": 4.207}, "sites": [["Sr", "1a", 0, 0, 0], ["Sr", "3k", 0.463, 0.537, 0.5], ["Pt", "3j", 0.2072, 0.7928, 0], ["Pt", "3j", 0.5846, 0.4154, 0], ["Pt", "3k", 0.8726, 0.1274, 0.5], ["Al", "1c", "1/3", "2/3", 0], ["Al", "3k", 0.1351, 0.8649, 0.5], ["Al", "3k", 0.748, 0.252, 0.5], ["Al", "6l", 0.326, 0.0452, 0]], "relaxed_in": "r²SCAN", "starting_structure": "a guess, made by putting other elements into another crystal's structure, and relaxing or resizing it with learned potentials"}, "values": {"sites": null}, "ground_state": {"method": "r²SCAN", "program": "dft", "energy_above_hull_meV_per_atom": 0, "magnetic_order": "none"}, "notes_on_the_results": {"notes": ["The gradients are for atoms at rest. Vzz is the tensor's principal value of largest size, in 10²¹ V/m², and η its asymmetry. A site's number counts its element's sites in the structure's order. None is given as a value, since a gradient at Pt didn't settle.", "At Pt1, Vzz = −5.97 at right angles to c (towards a neighbouring Al) and η = 0.87. A coarser mesh of k-points changes it by 18%.", "The gradient at Pt2 didn't settle, since its Vzz of about −6.06 changes by 1.62 on a coarser mesh of k-points.", "At Pt3, Vzz = −11.1 along c and η = 0.76.", "By Löwdin's projections, Pt1's d orbitals hold 9.08 electrons, and dxy + dx²−y² − (dxz + dyz)/2 − dz² is +0.04, with z along the axis of Vzz; Pt3's d orbitals hold 9.05 electrons, and dxy + dx²−y² − (dxz + dyz)/2 − dz² is +0.02, with z along the axis of Vzz. These counts move charge from anions to cations, so they compare only between sites with like neighbours, and to about 0.03 electron. A positive imbalance makes Vzz more positive, but uneven p orbitals, which aren't counted, often outweigh it.", "Vzz at other sites: Sr1 −4.93, Sr2 −4.40 (with η = 0.90, so of unsure sign), Al1 +5.17, Al2 +0.47, Al3 +1.00, Al4 −0.74.", "At another element's site that isn't called unsure, a coarser mesh of k-points may change the gradient by up to a quarter, or by 0.04 × 10²¹ V/m² where it is small."]}, "run_times": {"this_property": ["r²SCAN single point with electric field gradients, 2 runs (26 atoms, 800 eV cutoff): 58 s (160 k-points) and 80 s (300 k-points) on 16 vCPUs (AMD EPYC).", "r²SCAN single point (26 atoms, 300 k-points): 35 s on 16 vCPUs (AMD EPYC).", "Together these used 46 vCPU-minutes."]}}